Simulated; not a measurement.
{"material": "R3m GeTe(11-20) on Pnnm RuSb₂(010)", "family": "junctions of semiconductors and insulators", "design": {"substrate": "RuSb2", "film": "GeTe", "fit": 1}, "method": "One abrupt interface between two stoichiometric slabs in vacuum, at 0 K, with the film strained to the substrate. Indices are on the axes of each space group's standard setting. Each crystal was relaxed beforehand in r²SCAN+rVV10 in VASP. The learned potential PET-MAD ranked its faces and endings, and with D3 chose the arrangement, and but for magnetic metals and some other magnets set the film's thinning and inner displacements and each slab's far face, which DFT holds as they are. r²SCAN+rVV10 in our DFT code (PAW, 480 eV, dipole correction) relaxed up to 6 Å on each side of the interface, and the same atoms of each slab alone, for up to three pairs of endings. The values are those of the pair with the highest work of separation less the cost of its two cuts, which is the potential's less what the bare slabs gain in DFT. Band edges are those of the unstrained bulk crystals in HSE06, plus any spin–orbit shift, lined up by the atoms' potentials in each slab's middle, and followed to the interface along any field there. The spin–orbit shifts of RuSb₂ and GeTe are HSE06's own, on that build. They're how far the whole zone's edges move, against the mean potential, when the coupling is turned on.", "check_against_measurements": {"summary": "The valence offsets were compared with published measurements on 103 pairs, whatever face was measured, and the conduction offsets on 40, many of them derived from measured gaps. They were 0.91 and 0.93 eV off (root mean square). Half of the valence offsets were within 0.38 eV, but 19 missed by over 1 eV, and the worst by 3.9 eV. Sorted afterwards, those with a face that is said to be made neutral by a partly filled plane, or with a warning of a field, did no better than predicting no change, and those with a gap of over 6 eV were about 1.2 eV off. The work and the dipole are unchecked. About a fifth of the library was added after this comparison: most of its magnets, ordered alloys and semimetals, every crystal of over 24 atoms, and those with Pr, Nd or a noble gas.", "properties": {"valence offset": {"bar": "missed, with a mean error in a change of 0.92 eV, against a bar of 0.35 and 1.76 for predicting no change", "least_change_taken_as_resolved": "0.95 eV"}, "conduction offset": {"bar": "missed, with a mean error in a change of 0.70 eV, against a bar of 0.35 and 1.42 for predicting no change", "least_change_taken_as_resolved": "0.95 eV"}}}, "known_limit": "Our DFT code often warns that a k-mesh, which is shifted off Γ, lacks the crystal's symmetry. For 107 bulk crystals with that warning, the HSE06 gaps were within 0.1 eV of VASP's. Its effect on the slabs is untested.", "warnings": ["Nothing tests how far the two crystals would react in time, or whether this interface could be grown. Other faces, endings or oxygen contents can give very different values."], "caution": "Some of these results are doubtful; see the notes after them.", "substrate": {"formula": "RuSb2", "space_group": "Pnnm", "lattice_lengths_A": [5.96, 6.696, 3.201], "face": "(010)", "cells_in_the_ending": 1, "outer_planes_before_relaxing": "Sb, Ru at 0.9 Å, Sb at 1.9 Å", "on_the_relaxed_bare_face": "each element's outermost atom lies at a depth of 0.0 Å for Sb and 1.2 Å for Ru", "hse06_gap_eV": 0.52, "r2scan_rvv10_gap_without_spin_orbit_coupling_eV": 0.17, "spin_orbit_coupling_included": true, "bare_ionisation_energy_eV": 5.36, "bare_electron_affinity_eV": 4.84}, "film": {"formula": "GeTe", "space_group": "R3m", "lattice_lengths_A": [4.177, 4.177, 10.751], "face": "(11-20)", "cells_in_the_ending": 1, "outer_planes_before_relaxing": "GeTe, GeTe at 2.1 Å", "on_the_relaxed_bare_face": "each element's outermost atom lies at a depth of 0.0 Å for Te and 0.2 Å for Ge", "note": "The lattice lengths are the unstrained crystal's, and the bare levels the strained film's.", "hse06_gap_eV": 0.6, "r2scan_rvv10_gap_without_spin_orbit_coupling_eV": 0.55, "spin_orbit_coupling_included": true, "bare_ionisation_energy_eV": 4.64, "bare_electron_affinity_eV": 4.03}, "fit": "3 cells of GeTe(11-20) on 4 of RuSb₂(010), with [2-201] along [100], in 76.3 Å² and 150 atoms; the film is strained by +1.4% and −3.2% in the plane and +0.2% along its normal", "values": {"valence_offset_eV": 0.48, "conduction_offset_eV": 0.56, "work_of_separation_J_per_m2": 1.02, "shortest_distance_across_A": 2.68, "interface_dipole_eV": -0.24, "alignment": "staggered (type II), with the lower conduction edge in RuSb₂ and the higher valence edge in GeTe"}, "standard_errors": {"valence_offset_eV": 0.2, "conduction_offset_eV": 0.2, "interface_dipole_eV": 0.2}, "definitions": {"valence_offset_eV": "The film's valence edge less the substrate's.", "conduction_offset_eV": "The film's conduction edge less the substrate's.", "work_of_separation_J_per_m2": "The energy to part the interface into two relaxed slabs, with the film still strained.", "shortest_distance_across_A": "The shortest distance between an atom of the substrate and one of the film.", "interface_dipole_eV": "How far joining raises the film's levels against the substrate's, from where a common vacuum level puts them.", "standard_errors": "Rough allowances for tied endings, a field in a slab, charge in r²SCAN's bands or a semimetal's gap on the k-mesh. They aren't statistical, and leave out the method's own error."}, "search": ["the learned potential PET-MAD, with D3's dispersion, relaxed 32 placings, and has a work of separation of 1.06 J/m² for this one", "RuSb₂ ends, before relaxing and in one cell of its face, in Sb, Ru at 0.9 Å, Sb at 1.9 Å", "GeTe ends, before relaxing and in one cell of its face, in GeTe, GeTe at 2.1 Å"], "other_endings": [], "bonding": "shortest distance across 2.68 Å (Ge–Sb, the film's atom first); contacts within 1.17 times their covalent radii and 0.7 Å of both atoms' shortest: Ge–Sb 6.6 per nm² at 2.68–3.00 Å, Te–Ru 3.9 per nm² at 2.83–2.91 Å", "structure": {"cell_A": [[0.0, 5.96, 0.0], [-12.805, 0.0, 0.0], [0.0, 0.0, 60.48]], "symbols": "Sb Ru Sb Sb Ru Sb Sb Ru Sb Sb Ru Sb Sb Ru Sb Sb Ru Sb Sb Ru Sb Sb Ru Sb Sb Ru Sb Sb Ru Sb Sb Ru Sb Sb Ru Sb Sb Ru Sb Sb Ru Sb Sb Ru Sb Sb Ru Sb Sb Ru Sb Sb Ru Sb Sb Ru Sb Sb Ru Sb Sb Ru Sb Sb Ru Sb Sb Ru Sb Sb Ru Sb Sb Ru Sb Sb Ru Sb Sb Ru Sb Sb Ru Sb Ge Te Ge Te Ge Te Ge Te Ge Te Ge Te Ge Te Ge Te Ge Te Ge Te Ge Te Ge Te Ge Te Ge Te Ge Te Ge Te Ge Te Ge Te Ge Te Ge Te Ge Te Ge Te Ge Te Ge Te Ge Te Ge Te Ge Te Ge Te Ge Te Ge Te Ge Te Ge Te Ge Te", "substrate_atoms": 84, "positions_from_the_learned_potential_A": [[-8.0, 4.1, 7.77], [-9.6, 5.88, 8.91], [-8.0, 1.88, 9.68], [-9.61, 4.86, 11.21], [-8.01, 2.97, 12.13], [-9.6, 1.08, 13.08], [-8.0, 4.06, 14.53], [-9.6, 0.0, 15.48], [-8.0, 1.9, 16.43], [-9.6, 4.87, 17.88], [-8.0, 2.98, 18.83], [-9.6, 1.08, 19.77], [-8.0, 4.06, 21.23], [-9.6, 0.0, 22.18], [-8.0, 1.9, 23.12], [-9.6, 4.87, 24.58], [-8.0, 2.99, 25.55], [-9.58, 1.08, 26.46], [-8.01, 4.15, 27.95], [-9.7, 0.05, 28.86], [-8.09, 1.94, 29.72], [-4.8, 4.1, 7.77], [-6.4, 5.88, 8.91], [-4.8, 1.88, 9.68], [-6.4, 4.86, 11.21], [-4.8, 2.97, 12.13], [-6.4, 1.08, 13.08], [-4.8, 4.06, 14.53], [-6.4, 0.0, 15.48], [-4.8, 1.9, 16.43], [-6.4, 4.87, 17.88], [-4.8, 2.98, 18.83], [-6.4, 1.08, 19.77], [-4.8, 4.06, 21.23], [-6.4, 0.0, 22.18], [-4.8, 1.9, 23.12], [-6.4, 4.87, 24.58], [-4.81, 2.99, 25.56], [-6.39, 1.08, 26.51], [-4.79, 4.12, 27.99], [-6.4, 0.05, 28.94], [-4.73, 1.96, 29.84], [-1.6, 4.1, 7.77], [-3.2, 5.88, 8.91], [-1.6, 1.88, 9.68], [-3.2, 4.86, 11.21], [-1.6, 2.97, 12.13], [-3.2, 1.08, 13.08], [-1.6, 4.06, 14.53], [-3.2, 0.0, 15.48], [-1.6, 1.9, 16.43], [-3.2, 4.87, 17.88], [-1.6, 2.98, 18.83], [-3.2, 1.08, 19.77], [-1.6, 4.06, 21.23], [-3.2, 0.0, 22.18], [-1.6, 1.9, 23.12], [-3.2, 4.87, 24.58], [-1.61, 2.99, 25.51], [-3.22, 1.08, 26.47], [-1.6, 4.16, 27.84], [-3.14, 0.05, 28.87], [-1.51, 1.97, 29.6], [-11.21, 4.1, 7.77], [-12.8, 5.88, 8.91], [-11.2, 1.88, 9.68], [-0.0, 4.86, 11.21], [-11.21, 2.97, 12.13], [0.0, 1.08, 13.08], [-11.2, 4.06, 14.53], [0.0, 0.0, 15.48], [-11.2, 1.9, 16.43], [0.0, 4.87, 17.88], [-11.2, 2.98, 18.83], [0.0, 1.08, 19.77], [-11.2, 4.06, 21.23], [0.0, 0.0, 22.18], [-11.2, 1.9, 23.12], [0.0, 4.87, 24.58], [-11.2, 2.98, 25.51], [-0.01, 1.09, 26.39], [-11.21, 4.17, 27.8], [-12.79, 0.06, 28.71], [-11.28, 2.0, 29.58], [-2.34, 2.52, 52.43], [-2.34, 5.23, 52.71], [-0.26, 5.38, 50.84], [-0.18, 2.27, 50.61], [-2.49, 2.54, 48.34], [-2.36, 5.25, 48.42], [-0.42, 5.43, 46.38], [-0.23, 2.26, 46.38], [-2.55, 2.45, 44.29], [-2.36, 5.24, 44.29], [-0.42, 5.43, 42.2], [-0.23, 2.26, 42.19], [-2.55, 2.45, 40.1], [-2.36, 5.24, 40.1], [-0.42, 5.43, 38.01], [-0.23, 2.26, 38.01], [-2.54, 2.45, 35.95], [-2.31, 5.28, 35.86], [-0.38, 5.48, 33.68], [-0.25, 2.34, 33.75], [-2.74, 2.61, 31.91], [-2.61, 5.25, 31.56], [-6.61, 2.52, 52.43], [-6.61, 5.23, 52.71], [-4.53, 5.38, 50.84], [-4.45, 2.27, 50.61], [-6.75, 2.54, 48.34], [-6.63, 5.25, 48.42], [-4.69, 5.43, 46.38], [-4.49, 2.26, 46.38], [-6.82, 2.45, 44.29], [-6.63, 5.24, 44.29], [-4.69, 5.43, 42.2], [-4.49, 2.26, 42.19], [-6.82, 2.45, 40.1], [-6.63, 5.24, 40.1], [-4.69, 5.43, 38.01], [-4.49, 2.26, 38.01], [-6.73, 2.49, 35.99], [-6.64, 5.25, 35.96], [-4.6, 5.4, 33.65], [-4.58, 2.26, 34.04], [-6.71, 2.56, 31.96], [-6.58, 5.23, 31.64], [-10.88, 2.52, 52.43], [-10.88, 5.23, 52.71], [-8.8, 5.38, 50.84], [-8.72, 2.27, 50.61], [-11.02, 2.54, 48.34], [-10.9, 5.25, 48.42], [-8.96, 5.43, 46.38], [-8.76, 2.26, 46.38], [-11.09, 2.45, 44.29], [-10.9, 5.24, 44.29], [-8.96, 5.43, 42.2], [-8.76, 2.26, 42.19], [-11.09, 2.45, 40.1], [-10.9, 5.24, 40.1], [-8.96, 5.43, 38.01], [-8.76, 2.26, 38.01], [-11.07, 2.49, 35.93], [-10.9, 5.26, 35.85], [-8.78, 5.42, 33.67], [-8.68, 2.27, 33.96], [-10.84, 2.66, 32.12], [-10.62, 5.28, 31.53]], "relaxed_positions_A": [[-8.0, 4.1, 7.77], [-9.6, 5.88, 8.91], [-8.0, 1.88, 9.68], [-9.61, 4.86, 11.21], [-8.01, 2.97, 12.13], [-9.6, 1.08, 13.08], [-8.0, 4.06, 14.53], [-9.6, 0.0, 15.48], [-8.0, 1.9, 16.43], [-9.6, 4.87, 17.88], [-8.0, 2.98, 18.83], [-9.6, 1.08, 19.77], [-8.0, 4.06, 21.23], [-9.6, 0.0, 22.18], [-8.0, 1.9, 23.12], [-9.6, 4.87, 24.58], [-8.0, 2.99, 25.55], [-9.59, 1.09, 26.46], [-8.0, 4.14, 27.95], [-9.71, 0.06, 28.84], [-8.07, 1.92, 29.75], [-4.8, 4.1, 7.77], [-6.4, 5.88, 8.91], [-4.8, 1.88, 9.68], [-6.4, 4.86, 11.21], [-4.8, 2.97, 12.13], [-6.4, 1.08, 13.08], [-4.8, 4.06, 14.53], [-6.4, 0.0, 15.48], [-4.8, 1.9, 16.43], [-6.4, 4.87, 17.88], [-4.8, 2.98, 18.83], [-6.4, 1.08, 19.77], [-4.8, 4.06, 21.23], [-6.4, 0.0, 22.18], [-4.8, 1.9, 23.12], [-6.4, 4.87, 24.58], [-4.81, 2.99, 25.56], [-6.4, 1.09, 26.52], [-4.79, 4.11, 28.0], [-6.41, 0.06, 28.92], [-4.73, 1.92, 29.88], [-1.6, 4.1, 7.77], [-3.2, 5.88, 8.91], [-1.6, 1.88, 9.68], [-3.2, 4.86, 11.21], [-1.6, 2.97, 12.13], [-3.2, 1.08, 13.08], [-1.6, 4.06, 14.53], [-3.2, 0.0, 15.48], [-1.6, 1.9, 16.43], [-3.2, 4.87, 17.88], [-1.6, 2.98, 18.83], [-3.2, 1.08, 19.77], [-1.6, 4.06, 21.23], [-3.2, 0.0, 22.18], [-1.6, 1.9, 23.12], [-3.2, 4.87, 24.58], [-1.61, 2.99, 25.51], [-3.21, 1.09, 26.48], [-1.6, 4.13, 27.85], [-3.1, 0.05, 28.85], [-1.51, 1.95, 29.65], [-11.21, 4.1, 7.77], [-12.8, 5.88, 8.91], [-11.2, 1.88, 9.68], [-0.0, 4.86, 11.21], [-11.21, 2.97, 12.13], [0.0, 1.08, 13.08], [-11.2, 4.06, 14.53], [0.0, 0.0, 15.48], [-11.2, 1.9, 16.43], [0.0, 4.87, 17.88], [-11.2, 2.98, 18.83], [0.0, 1.08, 19.77], [-11.2, 4.06, 21.23], [0.0, 0.0, 22.18], [-11.2, 1.9, 23.12], [0.0, 4.87, 24.58], [-11.19, 2.98, 25.51], [-0.0, 1.1, 26.4], [-11.2, 4.16, 27.8], [-12.78, 0.06, 28.71], [-11.27, 1.99, 29.59], [-2.36, 2.56, 52.45], [-2.36, 5.26, 52.74], [-0.28, 5.41, 50.86], [-0.2, 2.3, 50.63], [-2.5, 2.57, 48.37], [-2.38, 5.29, 48.45], [-0.44, 5.46, 46.41], [-0.24, 2.29, 46.4], [-2.57, 2.48, 44.31], [-2.38, 5.27, 44.31], [-0.44, 5.46, 42.22], [-0.24, 2.29, 42.22], [-2.57, 2.48, 40.13], [-2.38, 5.27, 40.13], [-0.44, 5.46, 38.03], [-0.24, 2.29, 38.03], [-2.54, 2.49, 36.01], [-2.31, 5.29, 35.87], [-0.41, 5.49, 33.74], [-0.3, 2.34, 33.76], [-2.72, 2.59, 32.01], [-2.58, 5.24, 31.59], [-6.63, 2.56, 52.45], [-6.63, 5.26, 52.74], [-4.55, 5.41, 50.86], [-4.47, 2.3, 50.63], [-6.77, 2.57, 48.37], [-6.65, 5.29, 48.45], [-4.7, 5.46, 46.41], [-4.51, 2.29, 46.4], [-6.84, 2.48, 44.31], [-6.64, 5.27, 44.31], [-4.7, 5.46, 42.22], [-4.51, 2.29, 42.22], [-6.84, 2.48, 40.13], [-6.64, 5.27, 40.13], [-4.7, 5.46, 38.03], [-4.51, 2.29, 38.03], [-6.75, 2.52, 36.05], [-6.64, 5.27, 36.0], [-4.61, 5.43, 33.63], [-4.59, 2.27, 34.09], [-6.71, 2.55, 32.04], [-6.59, 5.24, 31.64], [-10.9, 2.56, 52.45], [-10.9, 5.26, 52.74], [-8.81, 5.41, 50.86], [-8.74, 2.3, 50.63], [-11.04, 2.57, 48.37], [-10.91, 5.29, 48.45], [-8.97, 5.46, 46.41], [-8.78, 2.29, 46.4], [-11.11, 2.48, 44.31], [-10.91, 5.27, 44.31], [-8.97, 5.46, 42.22], [-8.78, 2.29, 42.22], [-11.11, 2.48, 40.13], [-10.91, 5.27, 40.13], [-8.97, 5.46, 38.03], [-8.78, 2.29, 38.03], [-11.09, 2.53, 36.0], [-10.92, 5.28, 35.85], [-8.8, 5.46, 33.66], [-8.66, 2.29, 34.01], [-10.84, 2.65, 32.15], [-10.64, 5.26, 31.5]], "largest_force_eV_per_A": 0.048}, "notes_on_the_results": {"warnings": ["In r²SCAN's narrower gaps the two crystals' bands overlap, so charge that passes between them may make the offsets too small.", "The comparison with measurements had no search of the whole zone, and took every spin–orbit shift from r²SCAN, so it doesn't test how the edges of RuSb₂ and GeTe are found here."]}, "run_times": ["structure search with the learned potential PET-MAD and D3 (150 atoms): 208 s on 16 vCPUs (AMD EPYC).", "r²SCAN+rVV10 potentials and edges of a bulk crystal in our DFT code, 2 runs (2 to 6 atoms): 5 to 11 s each on 16 vCPUs (AMD EPYC).", "HSE06 band edges of a bulk crystal in our DFT code, 2 runs (2 to 6 atoms): 11 to 38 s each on 16 vCPUs (AMD EPYC, Intel Xeon).", "r²SCAN+rVV10 relaxation of a slab in our DFT code, 3 runs (66 to 150 atoms): 109 to 1,157 s each on 16 vCPUs (AMD EPYC, Intel Xeon).", "r²SCAN+rVV10 single point of a slab in our DFT code, 3 runs (66 to 150 atoms): 39 to 295 s each on 16 vCPUs (AMD EPYC).", "HSE06 band edges of RuSb₂, at listed points and over the zone, in our DFT code (6 atoms): 15 s on 16 vCPUs (AMD EPYC).", "HSE06 band edges of RuSb₂ over the zone, without and with spin–orbit coupling, each started from r²SCAN, in our DFT code (6 atoms): 76 s on 16 vCPUs (Intel Xeon).", "HSE06 band edges of GeTe, at listed points and over the zone, in our DFT code (2 atoms): 11 s on 16 vCPUs (AMD EPYC).", "HSE06 band edges of GeTe over the zone, without and with spin–orbit coupling, each started from r²SCAN, in our DFT code (2 atoms): 110 s on 16 vCPUs (Intel Xeon)."]}